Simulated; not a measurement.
{"reaction": "Mo(EtCp)2 + CH4 → MoH(EtCp)2(CH3)", "what": "Oxidative addition in the gas: the metal inserts into the C–H bond of CH4.", "abbreviations": {"EtCp": "ethylcyclopentadienyl, C7H9"}, "about": "One reaction of two uncharged molecules in the gas. The first is a precursor for atomic layer or chemical vapour deposition, a fragment of one or the product of its earlier exchanges, and the other a co-reactant, etchant, by-product or radical that it may meet. Such reactions run where doses overlap, and are only analogues of those on a surface. The reaction was listed by rule, so the same pair may react faster in another way, and its molecules may never have been made. Each is taken as a monomer, though some, such as BH3 and many of Al's, dimerise. Formulas show which atoms are joined, and no multiple bonds.", "method": {"program": "PySCF 2.15.1, in Gaussian basis sets with density fitting. Elements beyond Kr have scalar-relativistic core potentials, and lighter ones no relativity.", "search": "The learned potential OrbMol-v2 searched each molecule's shapes, conformers and spins. It sought the path from random guesses with the bonds half made, and by drawing the free molecules together, and followed each saddle down on both sides. Isomers of one complex are taken to interconvert freely.", "structures": "The lowest few forms of each molecule and the lowest path's saddles were relaxed in ωB97X-D3(BJ), in def2-TZVP with def2-SVP on C and H. So were that path's intermediates, and the reactants' complex and the deepest one where the potential binds them by over 34 kJ/mol, in one whole spin. That functional also gave the harmonic vibrations (by finite differences), the dipoles, the Mayer bond orders and the Hirshfeld charges, whose free atoms are spherical, spin-restricted Hartree–Fock ones.", "energies": "Single points on those structures in def2-TZVPD, with no counterpoise correction. ωB97M-V is the main method, and each molecule has the spin that is lowest in it. Open shells are unrestricted, and so is a singlet saddle, pair's complex or molecule with a partly filled d shell, where ωB97X-D3(BJ) finds that lower. Those states were tested for stability only in that functional, from which the others start. The d⁰ molecules of Cr, Ru and Os were tested too, unless a doubt says otherwise, but are taken as open shells only where all four functionals prefer that by 8 kJ/mol or more, since exact exchange favours it. Other singlet molecules are restricted and untested. r²SCAN has no exact exchange, and usually puts barriers too low. Spin–orbit coupling is left out, but for the levels of free O, OH and halogen atoms, which are from separate first-order PBE0 runs in our DFT code.", "thermal_terms": "Ideal gases at 1 bar, of rigid rotors with unscaled harmonic vibrations, each in one conformer. The entropy of modes under about 100 cm⁻¹ is damped by Grimme's formula. All the methods share these terms.", "rates": "Transition-state theory from the free reactants over each saddle, with Eckart's tunnelling. That is in series with their meeting, as hard spheres 5 Å across, and with the products' parting, by detailed balance with such a meeting (or for a single product, with its falling apart at kT/h). They're forward rates, in the limit of high pressure, with any complex in a steady state. An error of 10 kJ/mol changes one eightfold at 300 °C. The shared entropies' error can be tenfold too, and isn't in the spread."}, "known_errors": ["Against measurements on small molecules, ωB97M-V missed three of our five marks. Its reaction enthalpies are off by 7 kJ/mol on average (8%) in 27 cases with no transition metal, which passed, and by 20 (24%) in 14 with one, which missed. Its 16 rates of abstraction are off threefold on average, which passed. Its 12 other rates are off twentyfold, and their changes between like cases by 106%, which missed. The worst are its only two of transition metals: Ti(NMe2)4 with NH3 is ten million times too slow, for no known reason, and Fe(CO)4 with H2, which changes spin, 20,000 times too fast. Its 20 activation energies are off by 7 kJ/mol (42%), which missed. In that order CCSD(T), which lacks that Ti case, is off by 6%, 16%, elevenfold, eightfold and 21%. Four more cases have no calculated rate. Nearly all the rates are of silanes and germanes, and none is of Mo, W, Ru, Rh or Ir, nor of an exchange between centres, a silylation, an addition to an oxo or a transfer of O.", "In 47 random cases with a rate, most of them small, a separate search from other random starts gave one over ten times higher in 1 (2%), by 300,000 times, and over ten times lower in 2.", "DFT refines only the potential's lowest saddle for a stage, unless that fails. "], "molecules": {"Mo(EtCp)2": {"spin": "triplet", "other_spins_over_it_kJ_mol": {"singlet, as one determinant that mixes spins (⟨S²⟩ is 0.99 in ωB97M-V), so the pure spin's gap can be twice this": {"ωB97M-V": 29.4, "PW6B95-D3(BJ)": 28.2, "PBE0-D3(BJ)": 30.3, "r²SCAN-D4": 33.1}}, "charges_e": ["Mo +0.36"], "dipole_D": 1.06, "symmetry_number": 2}, "CH4": {"spin": "singlet", "reacting_bonds": ["C–H 1.10 Å, order 1.00"], "dipole_D": 0.0, "symmetry_number": 12}, "MoH(EtCp)2(CH3)": {"spin": "singlet", "reacting_bonds": ["Mo–C 2.23 Å, order 0.97", "Mo–H 1.66 Å, order 0.82"], "charges_e": ["Mo +0.41"], "dipole_D": 1.87, "symmetry_number": 1}}, "the_parted_bond_in_the_product": "C–H 2.39 Å, order 0.00", "reaction_enthalpy_at_298_K_kJ_mol": {"ωB97M-V": -10.7, "PW6B95-D3(BJ)": -17.9, "PBE0-D3(BJ)": -13.0, "r²SCAN-D4": -22.6, "range": "11.9 kJ/mol, 74% of their mean size", "signs": "agree"}, "of_which_zero_point_kJ_mol": 10.0, "reaction_entropy_at_298_K_J_mol_K": -170.6, "ωB97M-V_reaction_free_energy_at_1_bar_kJ_mol": {"100 °C": 52.8, "200 °C": 69.5, "300 °C": 86.0, "400 °C": 102.2}, "paths": [{"whole_spin": "singlet", "tries": 224, "path": "The lowest found. A lower one may exist.", "stages": [{"saddle_between": "the reactants' complex and the product, by descents on the potential, whose saddle is like this one", "imaginary_mode_cm-1": "843i", "enthalpy_over_the_free_reactants_at_298_K_kJ_mol": {"ωB97M-V": 63.3, "PW6B95-D3(BJ)": 52.1, "PBE0-D3(BJ)": 54.1, "r²SCAN-D4": 51.0, "range": "12.3 kJ/mol, 22% of their mean size", "signs": "agree"}, "of_which_zero_point_kJ_mol": 4.8, "entropy_at_298_K_J_mol_K": -169.8, "parting": ["C–H 1.38 Å, order 0.41"], "forming": ["Mo–C 2.38 Å, order 0.58", "Mo–H 1.72 Å, order 0.50"], "charge_on_the_first_reactants_atoms_e": 0.07, "structure_Å": "Mo 0.00 0.00 0.00; C -1.12 2.25 -3.01; H -0.77 2.66 -2.05; H -2.21 2.14 -2.96; H -0.89 2.97 -3.81; C -0.44 0.90 -3.27; H 0.64 1.05 -3.41; H -0.81 0.49 -4.23; C -0.66 -0.12 -2.19; C -1.79 -0.25 -1.34; H -2.66 0.41 -1.33; C -1.62 -1.43 -0.55; H -2.34 -1.82 0.17; C -0.38 -2.06 -0.91; H 0.01 -3.01 -0.54; C 0.20 -1.24 -1.91; H 1.16 -1.43 -2.39; C 2.10 -2.28 2.31; H 2.36 -3.25 2.76; H 2.90 -1.57 2.56; H 2.08 -2.39 1.21; C 0.74 -1.79 2.81; H 0.77 -1.70 3.91; H -0.03 -2.55 2.58; C 0.31 -0.48 2.22; C 1.12 0.64 1.89; H 2.21 0.66 1.95; C 0.29 1.73 1.45; H 0.63 2.72 1.15; C -1.06 1.30 1.50; H -1.94 1.90 1.28; C -1.05 -0.06 1.98; H -1.92 -0.68 2.16; C 2.20 0.47 -0.78; H 2.76 1.28 -0.28; H 2.39 0.55 -1.86; H 2.61 -0.49 -0.43; H 0.99 1.14 -0.83"}]}, {"whole_spin": "triplet", "tries": 176, "path": "The lowest found. A lower one may exist.", "stages": [{"saddle_between": "the reactants' complex and the product, by descents on the potential, whose saddle is like this one", "imaginary_mode_cm-1": "883i", "enthalpy_over_the_free_reactants_at_298_K_kJ_mol": {"ωB97M-V": 169.4, "PW6B95-D3(BJ)": 167.1, "PBE0-D3(BJ)": 164.6, "r²SCAN-D4": 153.4, "range": "16.0 kJ/mol, 10% of their mean size", "signs": "agree"}, "of_which_zero_point_kJ_mol": -2.6, "entropy_at_298_K_J_mol_K": -139.8, "parting": ["C–H 1.42 Å, order 0.38"], "forming": ["Mo–C 2.27 Å, order 0.67", "Mo–H 1.69 Å, order 0.57"], "charge_on_the_first_reactants_atoms_e": 0.08, "spin_on_them": 1.9, "structure_Å": "Mo 0.00 0.00 0.00; C -3.41 1.91 1.53; H -2.40 2.33 1.60; H -3.62 1.40 2.49; H -4.13 2.74 1.44; C -3.53 0.95 0.35; H -3.43 1.50 -0.60; H -4.55 0.52 0.34; C -2.54 -0.19 0.37; C -1.72 -0.60 1.48; H -1.77 -0.20 2.49; C -0.99 -1.76 1.07; H -0.34 -2.36 1.71; C -1.25 -1.98 -0.31; H -0.86 -2.80 -0.91; C -2.25 -1.03 -0.71; H -2.67 -0.95 -1.71; C 0.33 3.53 1.75; H -0.52 4.07 1.31; H -0.06 2.65 2.28; H 0.81 4.20 2.48; C 1.33 3.11 0.67; H 2.20 2.62 1.15; H 1.73 4.01 0.17; C 0.78 2.18 -0.38; C -0.54 2.20 -0.94; H -1.37 2.81 -0.58; C -0.59 1.31 -2.04; H -1.46 1.10 -2.65; C 0.69 0.67 -2.13; H 0.98 -0.06 -2.88; C 1.54 1.25 -1.15; H 2.60 1.02 -1.00; C 1.77 -0.56 1.31; H 2.61 0.14 1.41; H 0.74 0.40 1.47; H 1.61 -1.05 2.29; H 2.07 -1.35 0.60"}]}], "rates": {"whole_spin": "singlet", "°C": [100, 200, 300, 400], "log10_rate_constant_cm3_per_molecule_and_s": {"ωB97M-V": [-23.9, -21.9, -20.5, -19.5], "PW6B95-D3(BJ)": [-22.3, -20.7, -19.5, -18.7], "PBE0-D3(BJ)": [-22.6, -20.9, -19.7, -18.8], "r²SCAN-D4": [-22.2, -20.5, -19.4, -18.6], "range": [1.7, 1.4, 1.1, 0.9]}, "ωB97M-V_log10_chance_per_collision": [-14.7, -12.7, -11.4, -10.4], "ωB97M-V_limited_at_300_°C_by": "a saddle", "ωB97M-V_tunnelling_factor_at_the_highest_saddle": [1.6, 1.3, 1.2, 1.2]}, "doubts": ["A single product has to lose its energy in collisions, so at a reactor's low pressure the rate can be far lower, or the product may fall apart in another way.", "Some of these results are doubtful; see the notes after them."], "notes_on_the_results": {"doubts": ["The rate is the singlet path's, which the reactants in their lowest spins can reach only by a change of spin. That crossing wasn't calculated, and can make it far slower.", "The triplet path, which the reactants enter with no crossing, gives a log10 rate constant of -28.7 at 300 °C in ωB97M-V, which is what would remain if they never crossed on the way in."]}, "run_times": ["search over shapes, conformers and spins, with the learned potential OrbMol-v2, 2 runs (33 to 38 atoms): 263 to 427 s each on 16 vCPUs (Intel Xeon).", "ωB97X-D3(BJ) relaxations and vibrations, and single points in four functionals, in PySCF, 2 runs (33 to 38 atoms): 12,511 to 14,246 s each on 16 vCPUs (AMD EPYC).", "search over shapes, conformers and spins, with the learned potential OrbMol-v2 (5 atoms): 9 s on 4 vCPUs (Intel Xeon).", "ωB97X-D3(BJ) relaxations and vibrations, and single points in four functionals, in PySCF (5 atoms): 15 s on 4 vCPUs (AMD EPYC).", "search for a reaction's path, with the learned potential OrbMol-v2, 4 runs (38 atoms): 1,726 to 3,160 s each on 16 vCPUs (AMD EPYC, Intel Xeon).", "ωB97X-D3(BJ) saddle search and vibrations, and single points in four functionals, in PySCF, 2 runs (38 atoms): 9,504 to 9,621 s each on 16 vCPUs (AMD EPYC)."]}